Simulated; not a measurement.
{"property": "nucleation of a metal on a surface: a small cluster, flat against heaped", "metal": "Zn", "atoms": 5, "substrate": "Al(111)", "series": ["Zn clusters on Al(111), by the number of atoms", "Clusters of 5 atoms on Al(111), by the metal", "Clusters of 5 Zn atoms, by the substrate"], "slab": "The slab was cut from the bulk crystal, and its lowest 32 atoms are held. Its cell has 64 atoms.", "method": "Plane-wave PAW DFT, with a dipole correction, a 3×3 k-mesh and 0.15 eV of Gaussian smearing, from which the energies are extrapolated to none. r²SCAN+rVV10 (cutoff 450 eV) chose the structures. RPBE (420 eV) and PBEsol (420 eV) relaxed those again wherever they give a value, with no wider search. Each of these has its own lattice constant. In the DFT code each final energy had a search for lower electronic states with collinear spins, which doesn't try every magnetic order. There is no spin–orbit, zero-point or thermal term, and no vibrations were calculated. The free atom is in each method's lowest state, which needn't be the real atom's.", "search": "The learned potentials PET-MAD-S v1.6.0 and PET-OMat-S v1.0.0 (with D3) relaxed 200 random, grown and altered starts, and any that split or came within 4.3 Å of its periodic image was dropped. r²SCAN+rVV10 at 450 eV on a 2×2 k-mesh shifted off Γ began to relax 20 of their low structures, and went on with 5, of which 3 had the full settings. A potential also chose some of the relaxations' steps, but every structure here ends on DFT's own forces (at most 0.06 eV/Å, or 0.08 in the other relaxed methods).", "definitions": "A cluster is heaped if an atom sits on top of others, or stands over 1.2 Å above one and clearly further from the slab, so an upright one counts. Any other is called flat, and can be tilted, puckered or even three-dimensional. Either may be a saddle. One under which a bond of the slab has parted counts apart, as reacted. Reactions, alloying and defects weren't searched for. But for their difference, the energies are of the lower of flat and heaped, and a positive binding is a gain.", "known_errors": "This method missed our own marks against measurements. In r²SCAN+rVV10, dimers' binding on metals had a median error of 47% (0.09 eV; always guessing the measured median gives 34%), too strong in 6 of 14, with the right sign in 10 of 11 changes over 0.1 eV. Lone atoms' binding, nearly all on metals, had a median error of 26% (0.53 eV; always guessing the measured median gives 15%), too strong in 21 of 26, with the right sign in 48 of 62 changes over 0.1 eV. Whether the flat cluster of six is the lower gave the observed wetting in 50 of 59 pairs, and wrongly said 'wets' in 9 and 'does not wet' in 0, while guessing that metals alone are wetted gets 50. No nitride, silica or passivated face was among these. A search of twice the effort from another seed, on 25 random pairs of this sort, ended over 0.1 eV lower for 8 of 129 structures and as much higher for 1 (by at most 1.2 eV, or 11% of that one's binding against free atoms). It found 6 forms that the first hadn't, and missed 3. With a denser mesh (and a metal one layer thicker) or a wider sheet, the binding per atom of 12 clusters of four against free atoms moved by at most 0.09 eV (2%). Heaped less flat moved by at most 0.11 eV (10% of its mean size), but for one case whose new search missed the lowest heap, by 2.0 eV.", "doubts": ["Some of these results are doubtful; see the notes after them."], "energies_eV": {"heaped less flat, for the whole cluster (positive if flat is lower)": {"r²SCAN+rVV10": 0.4, "RPBE": 0.23, "PBEsol": 0.4}, "binding per atom, against lone adatoms": {"r²SCAN+rVV10": 0.39, "RPBE": 0.21, "PBEsol": 0.36}, "binding of the last atom, against a lone adatom": {"r²SCAN+rVV10": 0.54, "RPBE": 0.28, "PBEsol": 0.49}, "energy per atom over the bulk metal": {"r²SCAN+rVV10": 0.34, "RPBE": 0.11, "PBEsol": 0.26}, "binding per atom, against free atoms": {"r²SCAN+rVV10": 1.35, "RPBE": 0.63, "PBEsol": 1.32}, "binding against two clusters, of 3 and 2 atoms": {"r²SCAN+rVV10": 0.74, "RPBE": 0.4, "PBEsol": 0.7}}, "agreement_on_the_sign": {"heaped less flat, for the whole cluster (positive if flat is lower)": "all 3 methods agree", "binding per atom, against lone adatoms": "all 3 methods agree"}, "structures_in_r²SCAN+rVV10": {"surface_cell_ang": [[11.28, 0.0], [5.64, 9.77]], "flat": {"shape": "planar", "raised_atoms": 0, "distances_between_neighbours_ang": [2.55, 2.55, 2.55, 2.56, 2.56, 2.65, 2.65], "each_atom's_nearest_in_the_slab_ang": ["Al 2.59, Al 2.61, Al 2.65", "Al 2.71, Al 2.71, Al 2.77", "Al 2.59, Al 2.61, Al 2.65", "Al 2.65, Al 2.68, Al 2.69", "Al 2.65, Al 2.68, Al 2.69"], "heights_over_the_clean_slab's_highest_atom_but_H_ang": [1.99, 2.06, 1.99, 2.03, 2.03], "largest_move_of_a_slab_atom_but_H_ang": 0.22, "atoms'_Hirshfeld_moments_muB": [0.0, 0.0, 0.0, 0.0, 0.0], "moment_of_the_cell_muB": 0.0, "work_function_eV": 4.19, "binding_within_the_cluster_lifted_off_and_frozen_eV": 0.84, "binding_of_that_frozen_cluster_to_the_slab_eV": 5.9, "distance_to_its_periodic_image_ang": 6.2, "atoms_from_its_middle_ang": ["Zn 2.55 -0.87 -0.03", "Zn 0.00 -0.97 0.04", "Zn -2.55 -0.87 -0.03", "Zn -1.28 1.35 0.01", "Zn 1.27 1.35 0.01"], "nearest_slab_atoms_ang": ["Al -1.38 -1.91 -2.09", "Al 1.39 -1.91 -2.09", "Al 2.88 0.74 -2.06", "Al -2.88 0.74 -2.06", "Al -4.23 -1.78 -1.86", "Al 4.23 -1.78 -1.86", "Al 1.41 3.14 -1.95", "Al -1.41 3.14 -1.95", "Al 0.00 0.62 -2.23"]}, "heaped": {"shape": "three-dimensional", "raised_atoms": 1, "distances_between_neighbours_ang": [2.46, 2.46, 2.46, 2.46, 2.81, 2.82, 2.9, 2.91], "each_atom's_nearest_in_the_slab_ang": ["Al 3.86", "Al 2.61, Al 2.63, Al 2.69", "Al 2.62, Al 2.62, Al 2.70", "Al 2.61, Al 2.63, Al 2.69", "Al 2.61, Al 2.62, Al 2.70"], "heights_over_the_clean_slab's_highest_atom_but_H_ang": [3.43, 2.03, 2.03, 2.03, 2.03], "largest_move_of_a_slab_atom_but_H_ang": 0.16, "atoms'_Hirshfeld_moments_muB": [0.0, 0.0, 0.0, 0.0, 0.0], "moment_of_the_cell_muB": 0.0, "work_function_eV": 4.16, "binding_within_the_cluster_lifted_off_and_frozen_eV": 1.05, "binding_of_that_frozen_cluster_to_the_slab_eV": 5.29, "distance_to_its_periodic_image_ang": 7.4, "atoms_from_its_middle_ang": ["Zn 0.00 0.00 1.12", "Zn -0.56 1.94 -0.28", "Zn 0.55 -1.95 -0.28", "Zn -1.96 -0.49 -0.28", "Zn 1.96 0.50 -0.28"], "nearest_slab_atoms_ang": ["Al -0.70 3.70 -2.21", "Al 3.56 1.23 -2.21", "Al -3.55 -1.25 -2.21", "Al 0.71 -3.71 -2.21", "Al 0.71 1.23 -2.47", "Al -0.72 -1.24 -2.47", "Al -2.16 1.25 -2.33", "Al 2.17 -1.26 -2.33"]}}, "lone_adatom": {"binding_against_the_free_atom_eV": {"r²SCAN+rVV10": 0.95, "RPBE": 0.42, "PBEsol": 0.96}, "in_r²SCAN+rVV10": {"each_atom's_nearest_in_the_slab_ang": ["Al 2.61, Al 2.61, Al 2.61"], "heights_over_the_clean_slab's_highest_atom_but_H_ang": [1.98], "largest_move_of_a_slab_atom_but_H_ang": 0.06, "atoms'_Hirshfeld_moments_muB": [0.0], "moment_of_the_cell_muB": 0.0, "work_function_eV": 4.18}}, "free_atom's_unpaired_electrons": {"r²SCAN+rVV10": 0.0, "RPBE": 0.0, "PBEsol": 0.0}, "bulk_metal_cohesive_energy_eV": {"r²SCAN+rVV10": 1.69, "RPBE": 0.74, "PBEsol": 1.58}, "clean_slab_in_r²SCAN+rVV10": {"work_function_eV": 4.14}, "other_runs": "Those of the lone adatom, the clean slab and the other references are in this pair's record of two atoms, and each smaller cluster's in its own.", "notes_on_the_results": {"doubts": ["With 5 Zn a learned potential gave a lower structure that came too near its periodic image, such as an endless chain, so a larger cell may hold a lower and longer shape."]}, "run_times": ["search for a cluster's structures on the learned potential PET-MAD-S v1.6.0 (69 atoms): 538 s on 8 vCPUs (AMD EPYC).", "search for a cluster's structures on the learned potential PET-OMat-S v1.0.0 (69 atoms): 253 s on 8 vCPUs (AMD EPYC).", "r²SCAN+rVV10 points of a first look at a cluster (first steps chosen on PET-MAD-S v1.6.0, corrected to them), in the DFT code, 9 runs (69 atoms): 16 to 34 s each on one H100.", "r²SCAN+rVV10 points of a first look at a cluster (first steps chosen on PET-OMat-S v1.0.0, corrected to them), in the DFT code, 11 runs (69 atoms): 14 to 24 s each on one H100.", "r²SCAN+rVV10 points that relax a cluster, with the search for lower states (first steps chosen on PET-OMat-S v1.0.0, corrected to them), in the DFT code, 3 runs (69 atoms): 20 to 21 s each on one H100.", "RPBE points that relax a cluster, with the search for lower states (first steps chosen on PET-OMat-S v1.0.0, corrected to them), in the DFT code, 2 runs (69 atoms): 19 s each on one H100.", "PBEsol points that relax a cluster, with the search for lower states (first steps chosen on PET-OMat-S v1.0.0, corrected to them), in the DFT code, 2 runs (69 atoms): 20 to 24 s each on one H100.", "r²SCAN+rVV10 single points of a cluster lifted off its slab, with the search for lower states, in the DFT code, 2 runs (5 atoms): 9 to 11 s each on one H100."]}